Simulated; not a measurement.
{"property": "the binding of an adsorbed atom to a step, and its effect on the step's energy", "crystal": "bcc Mo", "terrace": "(110)", "step": "the step along [1-11]", "guest": "C", "series": ["Adsorbed atoms at the step along [1-11] on Mo(110), by the guest", "C adsorbed at steps, by the surface and its step"], "method": "Plane-wave PAW DFT in VASP 6.6.1, in r²SCAN+rVV10, PBEsol and RPBE, with the datasets C and Mo_pv (made for PBE), a cutoff of 400 eV and 0.3 eV of first-order Methfessel–Paxton smearing, from which the energies are extrapolated to none. In rVV10, b is 11.95. PBEsol relaxed the atoms, keeping their symmetry, until no force passed 0.019 eV/Å, with rough real-space projectors and 8 k-points in the whole zone. Each method's energy is a single point on that structure, stretched to the method's own bulk lattice, on 18 k-points in PBEsol and as dense a mesh in the others. The runs have no spin. There is no spin–orbit, zero-point or thermal term. No reconstruction was tried, though some real faces and edges have one. The slab is a (5 4 -1) vicinal face of 69 atoms, about 5 layers thick with its lowest 33 atoms held, whose terraces are 11.5 Å wide. It has one guest in each 8.1 Å along the steps. All sites share that cell and k-mesh, and the single points have a dipole correction.", "definitions": "The guest was relaxed from 4 hollow, bridge and top sites in the terrace's middle, and from 8 at the step: the hollows beside its edge or its foot, which is the lower terrace's first bare row, and the edge's bridges and tops. Of those starts, 5 were stopped after at most 15 steps, while still moving and over 0.5 eV above the lowest at the same place. Starts that ended alike are listed once, and one that slid to a repeat of a terrace's site nearer to a step is left out, though it can lie lower. Up to three sites at each place, within 0.15 eV of its lowest, then had each method's single point. No vibrations were calculated, so some sites may be saddles. Sites under the surface, at kinks or in place of a host's atom weren't tried, and may lie lower. The binding is the lowest energy in the terrace's middle less the lowest at the step, so a positive one means that the guest gathers at steps. The ratio of occupancies is the Boltzmann factor of that alone, for dilute guests in equilibrium. The change in the step's energy is for moving one guest from the terraces to each 8.1 Å of step. Distances are PBEsol's, with the edge and the terrace's plane taken at the unrelaxed sites, and neighbours' coordinates are along the step, across it towards the lower terrace, and up from the terrace. A change in the work function is from the clean slab's, is converged only to about 0.04 eV, and is left out where a run's density hadn't settled enough for that.", "known_errors": "This method missed our check against 30 observations of whether a guest gathers at steps, which asked it to beat always guessing steps. The sign of r²SCAN+rVV10's binding was right in 27 of the 29 that it was run on, and PBEsol's and RPBE's in 28 of 30, exactly as many as by that guess. Every wrong sign was that of a binding within about 0.06 eV of zero, and r²SCAN+rVV10's for Fe in Pt compared unlike magnetic states. The test is weak: only two of the observed guests stay on terraces, several were seen as rows and not as single atoms, and it doesn't test the binding's size. Those counts are for our usual k-mesh. On a denser one, r²SCAN+rVV10's binding of S on Cu(100) goes from just under zero to 0.02 eV, which makes that sign wrong too. The cell's size is the largest numerical error that we found. In PBEsol tests of guests on Cu, Mo and Ru, terraces about 1.5 times as wide moved the binding by 0.01 to 0.12 eV, which is 5 to 40% of those over 0.1 eV. From five to seven layers, that of Cu in Mo ranged from 0.30 to 0.35 eV. From five to eight, that of In in Cu fell from 0.13 to 0.09 eV, though on a denser k-mesh only from 0.11 to 0.10. Denser meshes moved four guests' bindings by at most 0.02 eV (17%), but that of S on a thinner slab of Cu(100) from 0.03 to 0.06 eV. For 40 guests on Cu and Ag that we chose for their sensitivity to the mesh, one 1.4 times as dense each way as our usual one moved the bindings by a median of 0.03 eV and by at most 0.05 eV, and those over 0.1 eV by 4 to 30%. On Al, a mesh 1.7 times as dense each way as our usual one moved them by up to 0.05 eV, which took that of Ag from 0.25 to 0.20 eV (20%). Relaxing in each method moved those of In and O on Cu, which have no spin, by under 0.01 eV (5%). In r²SCAN+rVV10 it lowered that of Mo in Cu, whose moment differs between methods, by 0.03 eV (19%). Randomly moved starts found no lower site in four cases.", "binding_to_the_step_eV": {"r²SCAN+rVV10": -0.07, "PBEsol": -0.04, "RPBE": -0.08}, "agreement": "Its sign is too close to tell in at least one method, which is within 0.05 eV of zero.", "lowest_at_the_step": {"r²SCAN+rVV10": "site 2, or site 3, within 0.05 eV", "PBEsol": "site 2", "RPBE": "site 2"}, "check_of_the_k_mesh": "On the relaxations' mesh, which is about 1.5 times as coarse each way, PBEsol's binding changes by +36 meV (91%), and its energies relative to the terrace by up to 36 meV. The values' own mesh usually errs by much less.", "log10_of_the_ratio_of_the_best_step_site's_occupancy_to_the_best_terrace_site's": {"25 °C": {"r²SCAN+rVV10": -1.3, "PBEsol": -0.7, "RPBE": -1.4}, "200 °C": {"r²SCAN+rVV10": -0.8, "PBEsol": -0.4, "RPBE": -0.9}, "400 °C": {"r²SCAN+rVV10": -0.6, "PBEsol": -0.3, "RPBE": -0.6}}, "change_in_the_step's_energy_at_this_coverage_meV_per_ang": {"r²SCAN+rVV10": 9, "PBEsol": 5, "RPBE": 10}, "clean_step_energy_from_thicker_slabs_meV_per_ang": {"r²SCAN+rVV10": 179, "PBEsol": 168, "RPBE": 142}, "sites": [{"site": 1, "place": "on the terrace", "nearest_atoms": "4 Mo of the terrace at 1.97 to 2.17 Å", "above_the_terrace's_plane_ang": 0.35, "energy_relative_to_the_lowest_on_the_terrace_eV": {"r²SCAN+rVV10": 0.0, "PBEsol": 0.0, "RPBE": 0.0}, "change_in_the_work_function_eV": {"PBEsol": 0.03}, "neighbours_from_the_guest_ang": ["Mo -1.16 1.54 -0.39", "Mo 1.14 -1.57 -0.36", "Mo 1.71 1.24 -0.43", "Mo -1.71 -1.26 -0.43", "Mo 0.00 -0.03 -2.52"]}, {"site": 2, "place": "at the step", "nearest_atoms": "2 Mo of the edge at 1.96 to 2.14 Å and 2 Mo of the terrace at 2.01 to 2.13 Å", "beyond_the_edge_ang": -1.19, "above_the_edge_ang": 0.19, "energy_relative_to_the_lowest_on_the_terrace_eV": {"r²SCAN+rVV10": 0.07, "PBEsol": 0.04, "RPBE": 0.08}, "neighbours_from_the_guest_ang": ["Mo -1.01 1.65 -0.31", "Mo 1.17 -1.62 -0.24", "Mo -1.64 -1.33 -0.31", "Mo 1.84 1.05 -0.36", "Mo 0.07 -0.04 -2.35"]}, {"site": 3, "place": "at the step", "nearest_atoms": "1 Mo of the edge at 2.09 Å, 1 Mo of the terrace at 2.09 Å and 2 Mo of the foot at 2.11 to 2.14 Å", "beyond_the_edge_ang": 2.11, "above_the_edge_ang": -0.87, "energy_relative_to_the_lowest_on_the_terrace_eV": {"r²SCAN+rVV10": 0.09, "PBEsol": 0.09, "RPBE": 0.14}, "change_in_the_work_function_eV": {"PBEsol": 0.07}}, {"site": 4, "place": "at the step", "nearest_atoms": "2 Mo of the edge at 1.99 to 2.08 Å and 1 Mo of the terrace at 1.99 Å", "beyond_the_edge_ang": -0.97, "above_the_edge_ang": 1.0, "energy_above_this_place's_lowest_in_the_relaxations_eV": {"PBEsol": 0.41}}], "clean_slab_in_PBEsol": {"work_function_eV": 4.45, "atom_of_the_terrace": {"neighbours_within_3.3_ang": 10, "filled_d_states'_centre_relative_to_the_Fermi_level_eV": -2.32}, "atom_of_the_foot": {"neighbours_within_3.3_ang": 12, "filled_d_states'_centre_relative_to_the_Fermi_level_eV": -2.53}, "atom_of_the_edge": {"neighbours_within_3.3_ang": 8, "filled_d_states'_centre_relative_to_the_Fermi_level_eV": -2.2}}, "bulk_lattices_ang": {"r²SCAN+rVV10": {"a": 3.149}, "PBEsol": {"a": 3.128}, "RPBE": {"a": 3.174}}, "run_times": ["r²SCAN+rVV10 fit of a bulk lattice, in VASP (1 atoms): 108 s on 16 vCPUs (AMD EPYC).", "PBEsol fit of a bulk lattice, in VASP (1 atoms): 34 s on 16 vCPUs (AMD EPYC).", "RPBE fit of a bulk lattice, in VASP (1 atoms): 27 s on 16 vCPUs (Intel Xeon).", "PBEsol relaxation of a slab, in VASP (23 atoms): 602 s on 16 vCPUs (AMD EPYC).", "PBEsol relaxation of a slab, in VASP, which ended unfinished, 9 runs (70 atoms): 1,407 to 2,707 s each on 32 vCPUs (AMD EPYC).", "PBEsol relaxation of a slab, in VASP, 7 runs (70 atoms): 713 to 3,741 s each on 32 vCPUs (AMD EPYC, Intel Xeon).", "PBEsol single point of a slab, in VASP, 5 runs (69 to 70 atoms): 595 to 1,593 s each on 32 vCPUs (AMD EPYC).", "r²SCAN+rVV10 single point of a slab, in VASP, 3 runs (70 atoms): 1,817 to 1,990 s each on 32 vCPUs (AMD EPYC).", "RPBE single point of a slab, in VASP, 3 runs (70 atoms): 634 to 1,359 s each on 32 vCPUs (AMD EPYC, Intel Xeon)."]}